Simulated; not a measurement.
{"material": "amorphous Y₄₃Si₄₁Al₁₆ oxide", "family": "silicate, aluminate and oxynitride glasses", "design": {"Al": 16, "Mg": 0, "Sr": 0, "La": 0, "Y": 43, "Sc": 0, "Ta": 0, "Ti": 0, "nitrogen": 0}, "nominal_atomic_percent": {"Y": 15.9, "Si": 15.16, "Al": 5.92, "O": 63.03}, "method": "One small cell of this glass, which a learned potential quenched from the melt. r²SCAN in the DFT code relaxed the atoms without spin, in a cell whose volume the potential had set, and HSE06 was run on the result. A gap lies between a cell's highest filled and lowest empty levels at Γ, so tail and defect states count. The formation energy is from the elements' crystals and O₂ and N₂ molecules, with no correction. The quench is many orders of magnitude faster than any real melt's, and the glass has no hydrogen or pores, so a deposited film may be denser or lighter. This composition may crystallise or unmix when it is really melted.", "check_against_measurements": "None of these values has been checked against measurements.", "atoms_in_the_cell": {"Al": 5, "O": 51, "Si": 12, "Y": 13}, "shows_crystalline_order": false, "formation_energy_ev_per_atom": -3.342, "r2scan_gap_ev": 4.683, "hse06_gap_ev": 5.795, "relaxation": {"converged": true, "steps": 7, "energy_change_ev": -0.087, "largest_force_left_ev_per_angstrom": 0.04}, "structure_from_the_learned_potential": {"cubic_cell_side_angstrom": 10.269, "positions_angstrom": {"Al": [[1.346, 0.266, 8.636], [1.081, 5.337, 9.824], [0.823, 5.186, 4.018], [2.915, 2.554, 7.323], [4.529, 5.179, 6.935]], "O": [[9.91, 0.757, 8.898], [7.276, 3.875, 6.326], [3.07, 2.794, 1.24], [8.782, 5.901, 6.716], [4.723, 9.299, 6.75], [1.965, 4.494, 2.832], [7.057, 9.47, 10.091], [8.994, 8.28, 5.623], [4.638, 6.356, 2.603], [9.491, 8.025, 8.311], [1.884, 3.684, 6.401], [5.676, 4.167, 10.111], [2.19, 9.439, 7.565], [6.912, 6.217, 3.781], [7.972, 0.758, 6.983], [0.004, 6.532, 3.178], [7.098, 8.037, 7.238], [0.693, 5.276, 8.152], [4.755, 5.54, 5.258], [5.579, 5.988, 8.079], [0.33, 1.163, 6.519], [8.015, 2.138, 3.02], [5.662, 1.068, 1.174], [10.055, 3.867, 4.498], [8.768, 4.857, 1.849], [5.947, 1.204, 5.322], [4.319, 8.796, 0.413], [3.133, 1.255, 6.132], [0.72, 3.824, 0.414], [3.033, 5.933, 7.313], [2.634, 9.322, 5.029], [2.442, 1.668, 8.788], [7.489, 1.922, 9.651], [3.467, 0.613, 2.927], [7.861, 4.892, 8.916], [5.266, 0.683, 8.936], [6.314, 6.747, 0.068], [9.236, 3.095, 7.726], [0.214, 6.613, 0.518], [1.198, 6.103, 5.471], [9.032, 0.489, 1.369], [4.436, 3.447, 7.353], [0.655, 2.22, 2.375], [1.51, 9.656, 10.211], [4.974, 8.903, 3.711], [8.484, 7.679, 1.628], [7.349, 9.896, 3.306], [2.704, 5.759, 0.104], [9.93, 0.191, 3.901], [2.286, 8.448, 2.815], [5.592, 3.97, 3.25]], "Si": [[8.648, 0.558, 2.947], [3.437, 9.368, 3.544], [6.373, 5.417, 9.399], [6.476, 0.747, 10.066], [1.654, 5.285, 6.849], [9.403, 6.359, 1.77], [3.254, 9.912, 6.464], [9.345, 1.445, 7.496], [1.609, 3.315, 1.721], [5.415, 5.566, 3.816], [8.368, 4.472, 7.404], [8.65, 7.536, 7.045]], "Y": [[8.991, 2.698, 0.834], [7.982, 4.239, 4.047], [0.987, 1.987, 4.661], [5.581, 1.596, 3.291], [6.184, 2.072, 7.261], [5.511, 8.353, 8.727], [3.53, 0.755, 0.388], [6.27, 8.021, 1.97], [6.766, 9.437, 5.498], [0.54, 8.372, 4.493], [4.222, 4.68, 1.26], [2.432, 7.826, 0.762], [9.304, 9.046, 10.188]]}}, "structure_relaxed_by_dft": {"cubic_cell_side_angstrom": 10.269, "positions_angstrom": {"Al": [[1.354, 0.285, 8.643], [1.098, 5.344, 9.825], [0.813, 5.192, 4.022], [2.899, 2.581, 7.317], [4.537, 5.187, 6.894]], "O": [[9.909, 0.742, 8.894], [7.279, 3.857, 6.344], [3.063, 2.804, 1.241], [8.762, 5.892, 6.712], [4.73, 9.327, 6.743], [1.937, 4.498, 2.831], [7.058, 9.446, 10.114], [9.013, 8.279, 5.657], [4.623, 6.34, 2.548], [9.488, 7.978, 8.339], [1.879, 3.715, 6.38], [5.659, 4.135, 10.02], [2.204, 9.453, 7.582], [6.894, 6.204, 3.743], [7.975, 0.789, 6.983], [10.244, 6.548, 3.206], [7.106, 8.063, 7.257], [0.715, 5.311, 8.15], [4.74, 5.517, 5.208], [5.612, 5.979, 8.031], [0.34, 1.189, 6.524], [8.027, 2.134, 3.048], [5.667, 1.045, 1.197], [10.048, 3.869, 4.509], [8.773, 4.85, 1.869], [5.934, 1.205, 5.318], [4.315, 8.784, 0.439], [3.138, 1.27, 6.149], [0.733, 3.826, 0.404], [3.051, 5.963, 7.304], [2.633, 9.344, 5.036], [2.441, 1.691, 8.792], [7.502, 1.892, 9.689], [3.46, 0.609, 2.93], [7.865, 4.894, 8.917], [5.276, 0.661, 8.971], [6.266, 6.711, 0.058], [9.255, 3.102, 7.744], [0.24, 6.598, 0.552], [1.193, 6.126, 5.473], [9.033, 0.481, 1.389], [4.421, 3.463, 7.338], [0.641, 2.226, 2.368], [1.531, 9.662, 10.214], [4.968, 8.902, 3.707], [8.476, 7.665, 1.605], [7.36, 9.885, 3.318], [2.728, 5.77, 0.068], [9.928, 0.187, 3.92], [2.293, 8.439, 2.836], [5.594, 3.961, 3.225]], "Si": [[8.648, 0.557, 2.96], [3.431, 9.37, 3.555], [6.367, 5.407, 9.36], [6.484, 0.725, 10.095], [1.673, 5.311, 6.844], [9.404, 6.352, 1.778], [3.254, 9.93, 6.468], [9.35, 1.452, 7.498], [1.599, 3.32, 1.727], [5.394, 5.565, 3.77], [8.372, 4.463, 7.411], [8.642, 7.524, 7.062]], "Y": [[9.026, 2.676, 0.821], [7.964, 4.23, 4.054], [0.984, 1.994, 4.666], [5.557, 1.621, 3.305], [6.163, 2.08, 7.268], [5.498, 8.337, 8.719], [3.539, 0.748, 0.383], [6.246, 8.02, 1.95], [6.761, 9.444, 5.495], [0.54, 8.371, 4.536], [4.248, 4.664, 1.183], [2.44, 7.819, 0.787], [9.311, 9.041, 10.183]]}}, "run_times": ["a learned potential's quench at 7 K/ps in LAMMPS, 4 melts to a run, 4 runs (403 atoms): 2,649 to 4,757 s each on 4 vCPUs (AMD EPYC, Intel Xeon).", "a learned potential's quench of 6 small cells in LAMMPS (81 atoms): 283 s on 4 vCPUs (AMD EPYC).", "r²SCAN relaxation, 6 runs (79 to 81 atoms): 26 to 73 s each on 16 vCPUs (AMD EPYC, Intel Xeon).", "r²SCAN single point, 6 runs (79 to 81 atoms): 6 to 20 s each on 16 vCPUs (AMD EPYC, Intel Xeon).", "HSE06 single point, 6 runs (79 to 81 atoms): 12 to 41 s each on 16 vCPUs (AMD EPYC, Intel Xeon)."]}